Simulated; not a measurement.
{"material": "I-4 InPS₄(100) on Fm-3m ZrO₂(111)", "family": "junctions of semiconductors and insulators", "design": {"substrate": "ZrO2 Fm-3m", "film": "InPS4", "fit": 1}, "method": "One abrupt interface between two stoichiometric slabs in vacuum, at 0 K, with the film strained to the substrate. Indices are on the axes of each space group's standard setting. Each crystal was relaxed beforehand in r²SCAN+rVV10 in VASP. The learned potential PET-MAD ranked its faces and endings, and with D3 chose the arrangement, and but for magnetic metals and some other magnets set the film's thinning and inner displacements and each slab's far face, which DFT holds as they are. r²SCAN+rVV10 in our DFT code (PAW, 480 eV, dipole correction) relaxed up to 6 Å on each side of the interface, and the same atoms of each slab alone, for up to three pairs of endings. The values are those of the pair with the highest work of separation less the cost of its two cuts, which is the potential's less what the bare slabs gain in DFT. Band edges are those of the unstrained bulk crystals in HSE06, plus any spin–orbit shift from r²SCAN in VASP, lined up by the atoms' potentials in each slab's middle, and followed to the interface along any field there.", "check_against_measurements": {"summary": "The valence offsets were compared with published measurements on 103 pairs, whatever face was measured, and the conduction offsets on 40, many of them derived from measured gaps. They were 0.91 and 0.93 eV off (root mean square). Half of the valence offsets were within 0.38 eV, but 19 missed by over 1 eV, and the worst by 3.9 eV. Sorted afterwards, those with a face that is said to be made neutral by a partly filled plane, or with a warning of a field, did no better than predicting no change, and those with a gap of over 6 eV were about 1.2 eV off. The work and the dipole are unchecked. About a fifth of the library was added after this comparison: most of its magnets, ordered alloys and semimetals, every crystal of over 24 atoms, and those with Pr, Nd or a noble gas.", "properties": {"valence offset": {"bar": "missed, with a mean error in a change of 0.92 eV, against a bar of 0.35 and 1.76 for predicting no change", "least_change_taken_as_resolved": "0.95 eV"}, "conduction offset": {"bar": "missed, with a mean error in a change of 0.70 eV, against a bar of 0.35 and 1.42 for predicting no change", "least_change_taken_as_resolved": "0.95 eV"}}}, "known_limit": "Our DFT code often warns that a k-mesh, which is shifted off Γ, lacks the crystal's symmetry. For 107 bulk crystals with that warning, the HSE06 gaps were within 0.1 eV of VASP's. Its effect on the slabs is untested.", "warnings": ["Nothing tests how far the two crystals would react in time, or whether this interface could be grown. Other faces, endings or oxygen contents can give very different values."], "caution": "Some of these results are doubtful; see the notes after them.", "substrate": {"formula": "ZrO2", "space_group": "Fm-3m", "lattice_lengths_A": [5.081, 5.081, 5.081], "face": "(111)", "cells_in_the_ending": 1, "outer_planes_before_relaxing": "O, Zr at 0.7 Å, O at 1.5 Å, O at 2.9 Å", "on_the_relaxed_bare_face": "each element's outermost atom lies at a depth of 0.0 Å for O and 0.8 Å for Zr", "hse06_gap_eV": 5.0, "r2scan_rvv10_gap_without_spin_orbit_coupling_eV": 3.89, "spin_orbit_coupling_included": true, "bare_ionisation_energy_eV": 7.88, "bare_electron_affinity_eV": 2.89}, "film": {"formula": "InPS4", "space_group": "I-4", "lattice_lengths_A": [5.637, 5.637, 9.058], "face": "(100)", "cells_in_the_ending": 1, "outer_planes_before_relaxing": "S₂, InP at 1.3 Å, S₂ at 2.6 Å, S₂ at 2.9 Å (the cut goes through a plane of S₃, and leaves it partly filled, with S₂)", "on_the_relaxed_bare_face": "each element's outermost atom lies at a depth of 0.0 Å for S, 1.2 Å for P and 2.0 Å for In", "note": "The lattice lengths are the unstrained crystal's, and the bare levels the strained film's.", "hse06_gap_eV": 3.47, "r2scan_rvv10_gap_without_spin_orbit_coupling_eV": 2.81, "spin_orbit_coupling_included": true, "bare_ionisation_energy_eV": 7.34, "bare_electron_affinity_eV": 3.88}, "fit": "2 cells of InPS₄(100) on 9 of ZrO₂(111), with [011] along [10-1], in 100.6 Å² and 273 atoms; the film is strained by +3.0% and −4.4% in the plane and −0.2% along its normal", "values": {"valence_offset_eV": 1.42, "conduction_offset_eV": -0.11, "work_of_separation_J_per_m2": 0.33, "shortest_distance_across_A": 2.03, "interface_dipole_eV": 0.88, "alignment": "between types I and II, as the two conduction edges are nearly level"}, "standard_errors": {}, "definitions": {"valence_offset_eV": "The film's valence edge less the substrate's.", "conduction_offset_eV": "The film's conduction edge less the substrate's.", "work_of_separation_J_per_m2": "The energy to part the interface into two relaxed slabs, with the film still strained.", "shortest_distance_across_A": "The shortest distance between an atom of the substrate and one of the film.", "interface_dipole_eV": "How far joining raises the film's levels against the substrate's, from where a common vacuum level puts them."}, "search": ["the learned potential PET-MAD, with D3's dispersion, relaxed 32 placings, and has a work of separation of 0.35 J/m² for this one", "ZrO₂ ends, before relaxing and in one cell of its face, in O, Zr at 0.7 Å, O at 1.5 Å, O at 2.9 Å", "InPS₄ ends, before relaxing and in one cell of its face, in S₂, InP at 1.3 Å, S₂ at 2.6 Å, S₂ at 2.9 Å (the cut goes through a plane of S₃, and leaves it partly filled, with S₂)"], "other_endings": [], "bonding": "shortest distance across 2.03 Å (In–O, the film's atom first); contacts within 1.17 times their covalent radii and 0.7 Å of both atoms' shortest: In–O 1.0 per nm² at 2.03 Å, S–Zr 3.0 per nm² at 2.80–3.11 Å", "structure": {"cell_A": [[10.778, 0.0, 0.0], [-5.389, 9.334, 0.0], [0.0, 0.0, 53.76]], "symbols": "O Zr O O Zr O O Zr O O Zr O O Zr O O Zr O O Zr O O Zr O O Zr O O Zr O O Zr O O Zr O O Zr O O Zr O O Zr O O Zr O O Zr O O Zr O O Zr O O Zr O O Zr O O Zr O O Zr O O Zr O O Zr O O Zr O O Zr O O Zr O O Zr O O Zr O O Zr O O Zr O O Zr O O Zr O O Zr O O Zr O O Zr O O Zr O O Zr O O Zr O O Zr O O Zr O O Zr O O Zr O O Zr O O Zr O O Zr O O Zr O O Zr O O Zr O O Zr O O Zr O O Zr O O Zr O O Zr O O Zr O O Zr O O Zr O O Zr O O Zr O O Zr O O Zr O O Zr O S S In P S S S S In P S S S S In P S S S S In P S S S S In P S S S S In P S S S S In P S S S S In P S S S S In P S S S S In P S S S S In P S S S S In P S S S S In P S S S S In P S S", "substrate_atoms": 189, "positions_from_the_learned_potential_A": [[0.0, 2.07, 6.5], [5.39, 9.33, 7.3], [1.8, 1.04, 8.04], [5.39, 9.33, 9.45], [1.79, 1.03, 10.19], [0.0, 2.07, 10.92], [1.8, 1.04, 12.39], [0.0, 2.07, 13.12], [-0.0, 0.0, 13.86], [0.0, 2.07, 15.32], [-0.0, 0.0, 16.06], [1.8, 1.04, 16.79], [-0.0, 0.0, 18.26], [1.8, 1.04, 18.99], [0.0, 2.07, 19.72], [1.77, 1.05, 21.16], [-0.0, 2.04, 21.94], [-5.37, 9.32, 22.68], [-0.07, 2.16, 24.01], [5.36, 9.33, 24.8], [1.65, 1.07, 25.45], [-1.79, 5.19, 6.5], [8.98, 3.1, 7.3], [0.0, 4.15, 8.04], [8.98, 3.11, 9.45], [-0.0, 4.15, 10.19], [-1.8, 5.18, 10.92], [-0.0, 4.15, 12.39], [-1.8, 5.19, 13.12], [-1.8, 3.11, 13.86], [-1.8, 5.19, 15.32], [-1.8, 3.11, 16.06], [-0.0, 4.15, 16.79], [-1.8, 3.11, 18.26], [0.0, 4.15, 18.99], [-1.8, 5.19, 19.72], [0.06, 4.12, 21.35], [-1.8, 5.19, 21.97], [8.84, 3.05, 22.68], [-1.77, 5.05, 24.08], [8.98, 3.04, 24.84], [0.12, 4.14, 25.57], [-3.59, 8.3, 6.5], [7.18, 6.21, 7.3], [-1.79, 7.26, 8.04], [7.19, 6.22, 9.45], [-1.8, 7.26, 10.19], [-3.59, 8.3, 10.92], [-1.8, 7.26, 12.39], [-3.59, 8.3, 13.12], [-3.59, 6.22, 13.86], [-3.59, 8.3, 15.32], [-3.59, 6.22, 16.06], [-1.8, 7.26, 16.79], [-3.59, 6.22, 18.26], [-1.8, 7.26, 18.99], [-3.59, 8.3, 19.72], [-1.8, 7.27, 21.2], [-3.58, 8.29, 21.89], [-3.55, 6.22, 22.67], [-3.59, 8.26, 24.08], [-3.57, 6.18, 24.8], [-1.77, 7.1, 25.47], [3.6, 2.07, 6.5], [-1.8, 9.33, 7.3], [5.39, 1.04, 8.04], [-1.8, 9.33, 9.45], [5.38, 1.03, 10.19], [3.59, 2.07, 10.92], [5.39, 1.04, 12.39], [3.59, 2.07, 13.12], [3.59, 0.0, 13.86], [3.59, 2.07, 15.32], [3.59, 0.0, 16.06], [5.39, 1.04, 16.79], [3.59, 0.0, 18.26], [5.39, 1.04, 18.99], [3.59, 2.07, 19.72], [5.37, 1.04, 21.17], [3.61, 2.05, 21.83], [3.54, 0.06, 22.68], [4.02, 1.83, 24.75], [-1.95, 9.2, 24.88], [6.41, 0.32, 26.77], [1.8, 5.19, 6.5], [1.79, 3.1, 7.3], [3.59, 4.15, 8.04], [1.8, 3.11, 9.45], [3.59, 4.15, 10.19], [1.8, 5.18, 10.92], [3.59, 4.15, 12.39], [1.8, 5.19, 13.12], [1.8, 3.11, 13.86], [1.8, 5.19, 15.32], [1.8, 3.11, 16.06], [3.59, 4.15, 16.79], [1.8, 3.11, 18.26], [3.59, 4.15, 18.99], [1.8, 5.19, 19.72], [3.57, 4.17, 21.19], [1.82, 5.24, 21.94], [2.05, 2.89, 22.88], [1.79, 5.14, 23.98], [1.85, 3.09, 24.93], [3.6, 4.28, 25.56], [0.0, 8.3, 6.5], [-0.0, 6.21, 7.3], [1.8, 7.26, 8.04], [0.0, 6.22, 9.45], [1.79, 7.26, 10.19], [0.0, 8.3, 10.92], [1.8, 7.26, 12.39], [0.0, 8.3, 13.12], [-0.0, 6.22, 13.86], [0.0, 8.3, 15.32], [-0.0, 6.22, 16.06], [1.8, 7.26, 16.79], [-0.0, 6.22, 18.26], [1.8, 7.26, 18.99], [0.0, 8.3, 19.72], [1.78, 7.23, 21.22], [-0.0, 8.34, 22.02], [-0.05, 6.35, 22.76], [0.01, 8.59, 24.23], [0.06, 6.11, 24.92], [1.87, 7.15, 25.52], [7.19, 2.07, 6.5], [1.79, 9.33, 7.3], [8.98, 1.04, 8.04], [1.8, 9.33, 9.45], [8.98, 1.03, 10.19], [7.19, 2.07, 10.92], [8.98, 1.04, 12.39], [7.19, 2.07, 13.12], [7.19, 0.0, 13.86], [7.19, 2.07, 15.32], [7.19, 0.0, 16.06], [8.98, 1.04, 16.79], [7.19, 0.0, 18.26], [8.98, 1.04, 18.99], [7.19, 2.07, 19.72], [9.03, 1.05, 21.19], [7.16, 2.04, 21.94], [7.2, 0.02, 22.57], [7.07, 2.0, 24.29], [1.87, 9.29, 25.04], [9.13, 1.05, 25.66], [5.39, 5.19, 6.5], [5.39, 3.1, 7.3], [7.19, 4.15, 8.04], [5.39, 3.11, 9.45], [7.18, 4.15, 10.19], [5.39, 5.18, 10.92], [7.19, 4.15, 12.39], [5.39, 5.19, 13.12], [5.39, 3.11, 13.86], [5.39, 5.19, 15.32], [5.39, 3.11, 16.06], [7.19, 4.15, 16.79], [5.39, 3.11, 18.26], [7.19, 4.15, 18.99], [5.39, 5.19, 19.72], [7.16, 4.17, 21.19], [5.4, 5.2, 21.86], [5.34, 3.08, 22.69], [5.42, 5.2, 24.0], [5.43, 3.32, 24.81], [7.15, 4.23, 25.67], [3.6, 8.3, 6.5], [3.59, 6.21, 7.3], [5.39, 7.26, 8.04], [3.59, 6.22, 9.45], [5.38, 7.26, 10.19], [3.59, 8.3, 10.92], [5.39, 7.26, 12.39], [3.59, 8.3, 13.12], [3.59, 6.22, 13.86], [3.59, 8.3, 15.32], [3.59, 6.22, 16.06], [5.39, 7.26, 16.79], [3.59, 6.22, 18.26], [5.39, 7.26, 18.99], [3.59, 8.3, 19.72], [5.42, 7.25, 21.18], [3.57, 8.33, 21.92], [3.63, 6.27, 22.65], [3.56, 8.36, 24.07], [3.61, 6.26, 24.77], [5.36, 7.25, 25.57], [1.12, 5.12, 47.26], [-2.12, 5.92, 47.12], [2.13, 4.24, 45.2], [-0.57, 5.45, 46.11], [-0.63, 3.69, 44.92], [0.06, 6.7, 44.52], [6.54, 5.0, 44.46], [6.16, 1.4, 44.2], [-2.28, 4.23, 43.11], [5.05, 5.37, 43.1], [4.7, 3.65, 42.05], [8.2, 2.16, 41.74], [1.14, 4.99, 41.64], [-1.97, 5.97, 41.35], [3.07, 4.23, 40.28], [-0.33, 5.37, 40.28], [-0.63, 3.67, 39.19], [0.11, 6.83, 38.93], [6.53, 4.99, 38.83], [6.12, 1.3, 38.54], [-2.32, 4.23, 37.46], [5.05, 5.37, 37.47], [4.76, 3.67, 36.38], [8.2, 2.16, 36.12], [1.14, 4.99, 36.01], [-1.97, 5.97, 35.73], [3.07, 4.23, 34.65], [-0.33, 5.37, 34.66], [-0.63, 3.67, 33.57], [0.07, 6.85, 33.31], [6.58, 5.07, 33.18], [6.21, 1.25, 32.91], [-2.29, 4.28, 31.77], [5.06, 5.39, 31.86], [4.82, 3.63, 30.84], [8.21, 2.18, 30.44], [0.86, 5.08, 30.7], [-2.05, 6.04, 30.03], [2.53, 3.59, 29.92], [-0.47, 5.14, 29.07], [-0.86, 3.43, 28.23], [0.52, 6.39, 27.75], [3.81, 0.45, 47.26], [0.57, 1.25, 47.12], [-0.57, 8.91, 45.2], [2.12, 0.79, 46.11], [-3.32, 8.36, 44.92], [2.75, 2.03, 44.52], [9.23, 0.33, 44.46], [3.47, 6.07, 44.2], [-4.97, 8.9, 43.11], [7.75, 0.7, 43.1], [2.01, 8.32, 42.05], [5.5, 6.83, 41.74], [3.84, 0.32, 41.64], [0.73, 1.3, 41.35], [0.38, 8.9, 40.28], [2.36, 0.7, 40.28], [-3.33, 8.33, 39.19], [2.81, 2.16, 38.93], [9.22, 0.32, 38.83], [3.42, 5.97, 38.54], [-5.01, 8.9, 37.46], [7.75, 0.7, 37.47], [2.06, 8.33, 36.38], [5.5, 6.83, 36.12], [3.84, 0.32, 36.01], [0.73, 1.3, 35.73], [0.38, 8.9, 34.65], [2.36, 0.7, 34.66], [-3.33, 8.33, 33.57], [2.83, 2.16, 33.3], [9.32, 0.32, 33.06], [3.42, 5.99, 32.93], [-4.91, 8.87, 31.74], [7.79, 0.67, 31.73], [2.17, 8.35, 30.56], [5.45, 6.8, 30.43], [4.35, 0.51, 30.14], [1.11, 1.17, 29.9], [0.6, 8.79, 28.55], [2.85, 0.73, 28.78], [-2.49, 8.51, 27.54], [3.09, 2.54, 27.77]], "relaxed_positions_A": [[0.0, 2.07, 6.5], [5.39, 9.33, 7.3], [1.8, 1.04, 8.04], [5.39, 9.33, 9.45], [1.79, 1.03, 10.19], [0.0, 2.07, 10.92], [1.8, 1.04, 12.39], [0.0, 2.07, 13.12], [0.0, 0.0, 13.86], [0.0, 2.07, 15.32], [0.0, 0.0, 16.06], [1.8, 1.04, 16.79], [0.0, 0.0, 18.26], [1.8, 1.04, 18.99], [0.0, 2.07, 19.72], [1.78, 1.04, 21.15], [0.0, 2.04, 21.96], [-5.36, 9.33, 22.68], [-0.09, 2.17, 24.03], [5.36, 9.33, 24.81], [1.67, 1.07, 25.41], [-1.79, 5.19, 6.5], [8.98, 3.1, 7.3], [0.0, 4.15, 8.04], [8.98, 3.11, 9.45], [-0.0, 4.15, 10.19], [-1.8, 5.18, 10.92], [0.0, 4.15, 12.39], [-1.8, 5.19, 13.12], [-1.8, 3.11, 13.86], [-1.8, 5.19, 15.32], [-1.8, 3.11, 16.06], [0.0, 4.15, 16.79], [-1.8, 3.11, 18.26], [0.0, 4.15, 18.99], [-1.8, 5.19, 19.72], [0.07, 4.12, 21.34], [-1.78, 5.18, 21.98], [8.84, 3.05, 22.67], [-1.75, 5.04, 24.09], [8.94, 3.02, 24.84], [0.15, 4.15, 25.6], [-3.59, 8.3, 6.5], [7.18, 6.21, 7.3], [-1.79, 7.26, 8.04], [7.19, 6.22, 9.45], [-1.8, 7.26, 10.19], [-3.59, 8.3, 10.92], [-1.8, 7.26, 12.39], [-3.59, 8.3, 13.12], [-3.59, 6.22, 13.86], [-3.59, 8.3, 15.32], [-3.59, 6.22, 16.06], [-1.8, 7.26, 16.79], [-3.59, 6.22, 18.26], [-1.8, 7.26, 18.99], [-3.59, 8.3, 19.72], [-1.8, 7.28, 21.2], [-3.57, 8.29, 21.91], [-3.53, 6.21, 22.68], [-3.6, 8.24, 24.09], [-3.56, 6.18, 24.8], [-1.77, 7.09, 25.45], [3.6, 2.07, 6.5], [-1.8, 9.33, 7.3], [5.39, 1.04, 8.04], [-1.8, 9.33, 9.45], [5.38, 1.03, 10.19], [3.59, 2.07, 10.92], [5.39, 1.04, 12.39], [3.59, 2.07, 13.12], [3.59, 0.0, 13.86], [3.59, 2.07, 15.32], [3.59, 0.0, 16.06], [5.39, 1.04, 16.79], [3.59, 0.0, 18.26], [5.39, 1.04, 18.99], [3.59, 2.07, 19.72], [5.36, 1.03, 21.17], [3.61, 2.05, 21.83], [3.54, 0.06, 22.7], [4.09, 1.79, 24.78], [-1.94, 9.19, 24.89], [6.39, 0.3, 26.77], [1.8, 5.19, 6.5], [1.79, 3.1, 7.3], [3.59, 4.15, 8.04], [1.8, 3.11, 9.45], [3.59, 4.15, 10.19], [1.8, 5.18, 10.92], [3.59, 4.15, 12.39], [1.8, 5.19, 13.12], [1.8, 3.11, 13.86], [1.8, 5.19, 15.32], [1.8, 3.11, 16.06], [3.59, 4.15, 16.79], [1.8, 3.11, 18.26], [3.59, 4.15, 18.99], [1.8, 5.19, 19.72], [3.57, 4.16, 21.19], [1.82, 5.25, 21.95], [2.05, 2.89, 22.89], [1.79, 5.15, 23.99], [1.82, 3.11, 24.95], [3.61, 4.28, 25.54], [0.0, 8.3, 6.5], [-0.0, 6.21, 7.3], [1.8, 7.26, 8.04], [0.0, 6.22, 9.45], [1.79, 7.26, 10.19], [0.0, 8.3, 10.92], [1.8, 7.26, 12.39], [0.0, 8.3, 13.12], [0.0, 6.22, 13.86], [0.0, 8.3, 15.32], [0.0, 6.22, 16.06], [1.8, 7.26, 16.79], [0.0, 6.22, 18.26], [1.8, 7.26, 18.99], [0.0, 8.3, 19.72], [1.79, 7.23, 21.22], [-0.0, 8.34, 22.04], [-0.05, 6.33, 22.76], [0.02, 8.55, 24.23], [0.06, 6.12, 24.94], [1.89, 7.15, 25.53], [7.19, 2.07, 6.5], [1.79, 9.33, 7.3], [8.98, 1.04, 8.04], [1.8, 9.33, 9.45], [8.98, 1.03, 10.19], [7.19, 2.07, 10.92], [8.98, 1.04, 12.39], [7.19, 2.07, 13.12], [7.19, 0.0, 13.86], [7.19, 2.07, 15.32], [7.19, 0.0, 16.06], [8.98, 1.04, 16.79], [7.19, 0.0, 18.26], [8.98, 1.04, 18.99], [7.19, 2.07, 19.72], [9.03, 1.04, 21.19], [7.16, 2.03, 21.95], [7.19, 0.02, 22.57], [7.09, 1.99, 24.27], [1.88, 9.27, 25.06], [9.11, 1.04, 25.67], [5.39, 5.19, 6.5], [5.39, 3.1, 7.3], [7.19, 4.15, 8.04], [5.39, 3.11, 9.45], [7.18, 4.15, 10.19], [5.39, 5.18, 10.92], [7.19, 4.15, 12.39], [5.39, 5.19, 13.12], [5.39, 3.11, 13.86], [5.39, 5.19, 15.32], [5.39, 3.11, 16.06], [7.19, 4.15, 16.79], [5.39, 3.11, 18.26], [7.19, 4.15, 18.99], [5.39, 5.19, 19.72], [7.15, 4.16, 21.19], [5.4, 5.19, 21.88], [5.33, 3.08, 22.7], [5.44, 5.2, 24.01], [5.42, 3.31, 24.82], [7.16, 4.21, 25.65], [3.6, 8.3, 6.5], [3.59, 6.21, 7.3], [5.39, 7.26, 8.04], [3.59, 6.22, 9.45], [5.38, 7.26, 10.19], [3.59, 8.3, 10.92], [5.39, 7.26, 12.39], [3.59, 8.3, 13.12], [3.59, 6.22, 13.86], [3.59, 8.3, 15.32], [3.59, 6.22, 16.06], [5.39, 7.26, 16.79], [3.59, 6.22, 18.26], [5.39, 7.26, 18.99], [3.59, 8.3, 19.72], [5.42, 7.25, 21.19], [3.57, 8.33, 21.93], [3.63, 6.26, 22.65], [3.57, 8.36, 24.07], [3.62, 6.26, 24.77], [5.36, 7.25, 25.56], [1.1, 5.12, 47.22], [-2.14, 5.92, 47.09], [2.11, 4.25, 45.17], [-0.59, 5.45, 46.08], [-0.65, 3.69, 44.89], [0.04, 6.7, 44.49], [6.52, 5.0, 44.42], [6.14, 1.4, 44.17], [-2.3, 4.23, 43.08], [5.03, 5.37, 43.07], [4.68, 3.65, 42.02], [8.18, 2.16, 41.71], [1.12, 4.99, 41.61], [-1.99, 5.97, 41.32], [3.05, 4.23, 40.25], [-0.35, 5.37, 40.25], [-0.65, 3.67, 39.16], [0.09, 6.83, 38.9], [6.51, 4.99, 38.8], [6.1, 1.3, 38.51], [-2.34, 4.23, 37.43], [5.03, 5.37, 37.44], [4.74, 3.67, 36.35], [8.18, 2.16, 36.08], [1.12, 4.99, 35.98], [-1.99, 5.97, 35.7], [3.05, 4.23, 34.62], [-0.35, 5.37, 34.62], [-0.65, 3.67, 33.54], [0.05, 6.85, 33.28], [6.54, 5.07, 33.18], [6.18, 1.27, 32.88], [-2.33, 4.27, 31.76], [5.03, 5.4, 31.85], [4.79, 3.64, 30.82], [8.2, 2.18, 30.41], [0.84, 5.08, 30.68], [-2.08, 6.08, 30.06], [2.5, 3.58, 29.9], [-0.52, 5.15, 29.08], [-0.95, 3.47, 28.21], [0.46, 6.43, 27.76], [3.79, 0.45, 47.22], [0.55, 1.25, 47.09], [-0.59, 8.91, 45.17], [2.1, 0.79, 46.08], [-3.34, 8.36, 44.89], [2.73, 2.03, 44.49], [9.21, 0.34, 44.42], [3.45, 6.07, 44.17], [-4.99, 8.9, 43.08], [7.73, 0.7, 43.07], [1.99, 8.32, 42.02], [5.48, 6.83, 41.71], [3.82, 0.32, 41.61], [0.71, 1.3, 41.32], [0.36, 8.9, 40.25], [2.34, 0.7, 40.25], [-3.34, 8.33, 39.16], [2.79, 2.16, 38.9], [9.21, 0.32, 38.8], [3.4, 5.97, 38.51], [-5.03, 8.9, 37.43], [7.73, 0.7, 37.44], [2.04, 8.33, 36.35], [5.48, 6.83, 36.08], [3.82, 0.32, 35.98], [0.71, 1.3, 35.7], [0.36, 8.9, 34.62], [2.34, 0.7, 34.62], [-3.34, 8.33, 33.54], [2.81, 2.16, 33.26], [9.28, 0.33, 33.07], [3.38, 6.0, 32.9], [-4.95, 8.89, 31.73], [7.77, 0.68, 31.72], [2.16, 8.35, 30.54], [5.42, 6.82, 30.42], [4.28, 0.49, 30.14], [1.06, 1.2, 29.88], [0.58, 8.82, 28.58], [2.79, 0.72, 28.77], [-2.59, 8.5, 27.54], [3.05, 2.52, 27.74]], "largest_force_eV_per_A": 0.064}, "notes_on_the_results": {"warnings": ["InPS₄'s bare levels, and so the dipole, are those of its partly filled plane, and may be far from a real surface's. So may the line-up, where the crystals hardly bond.", "The joined cell has rearranged, moving an atom of O in ZrO₂ by 1.7 Å and an atom of In in InPS₄ by 1.2 Å, and another search could end elsewhere.", "The crystals have begun to react or mix, and the values include that. These atoms have lost at least half of their shortest bonds to their own crystal, and are bonded to the other: 1 O of ZrO₂ (from Zr to In)."]}, "run_times": ["structure search with the learned potential PET-MAD and D3 (273 atoms): 593 s on 16 vCPUs (Intel Xeon).", "r²SCAN+rVV10 potentials and edges of a bulk crystal in our DFT code, 2 runs (3 to 6 atoms): 3 to 9 s each on 16 vCPUs (AMD EPYC).", "HSE06 band edges of a bulk crystal in our DFT code, 2 runs (3 to 6 atoms): 7 to 31 s each on 16 vCPUs (Intel Xeon).", "r²SCAN+rVV10 relaxation of a slab in our DFT code, 3 runs (84 to 273 atoms): 97 to 1,498 s each on 16 vCPUs (Intel Xeon).", "r²SCAN+rVV10 single point of a slab in our DFT code, 3 runs (84 to 273 atoms): 36 to 554 s each on 16 vCPUs (Intel Xeon)."]}